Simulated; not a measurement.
{"material": "P6₃/mmc GaS(0001) on I4/mmm Ca₂ZnN₂(001)", "family": "junctions of semiconductors and insulators", "design": {"substrate": "Ca2ZnN2", "film": "GaS", "fit": 1}, "method": "One abrupt interface between two stoichiometric slabs in vacuum, at 0 K, with the film strained to the substrate. Indices are on the axes of each space group's standard setting. Each crystal was relaxed beforehand in r²SCAN+rVV10 in VASP. The learned potential PET-MAD ranked its faces and endings, and with D3 chose the arrangement, and but for magnetic metals and some other magnets set the film's thinning and inner displacements and each slab's far face, which DFT holds as they are. r²SCAN+rVV10 in our DFT code (PAW, 480 eV, dipole correction) relaxed up to 6 Å on each side of the interface, and the same atoms of each slab alone, for up to three pairs of endings. The values are those of the pair with the highest work of separation less the cost of its two cuts, which is the potential's less what the bare slabs gain in DFT. Band edges are those of the unstrained bulk crystals in HSE06, plus any spin–orbit shift from r²SCAN in VASP, lined up by the atoms' potentials in each slab's middle, and followed to the interface along any field there.", "check_against_measurements": {"summary": "The valence offsets were compared with published measurements on 103 pairs, whatever face was measured, and the conduction offsets on 40, many of them derived from measured gaps. They were 0.91 and 0.93 eV off (root mean square). Half of the valence offsets were within 0.38 eV, but 19 missed by over 1 eV, and the worst by 3.9 eV. Sorted afterwards, those with a face that is said to be made neutral by a partly filled plane, or with a warning of a field, did no better than predicting no change, and those with a gap of over 6 eV were about 1.2 eV off. The work and the dipole are unchecked. About a fifth of the library was added after this comparison: most of its magnets, ordered alloys and semimetals, every crystal of over 24 atoms, and those with Pr, Nd or a noble gas.", "properties": {"valence offset": {"bar": "missed, with a mean error in a change of 0.92 eV, against a bar of 0.35 and 1.76 for predicting no change", "least_change_taken_as_resolved": "0.95 eV"}, "conduction offset": {"bar": "missed, with a mean error in a change of 0.70 eV, against a bar of 0.35 and 1.42 for predicting no change", "least_change_taken_as_resolved": "0.95 eV"}}}, "known_limit": "Our DFT code often warns that a k-mesh, which is shifted off Γ, lacks the crystal's symmetry. For 107 bulk crystals with that warning, the HSE06 gaps were within 0.1 eV of VASP's. Its effect on the slabs is untested.", "warnings": ["Nothing tests how far the two crystals would react in time, or whether this interface could be grown. Other faces, endings or oxygen contents can give very different values."], "caution": "Some of these results are doubtful; see the notes after them.", "substrate": {"formula": "Ca2ZnN2", "space_group": "I4/mmm", "lattice_lengths_A": [3.563, 3.563, 12.53], "face": "(001)", "cells_in_the_ending": 1, "outer_planes_before_relaxing": "CaN, Zn at 2.0 Å", "on_the_relaxed_bare_face": "each element's outermost atom lies at a depth of 0.0 Å for Ca, 0.2 Å for N and 2.0 Å for Zn", "hse06_gap_eV": 1.6, "r2scan_rvv10_gap_without_spin_orbit_coupling_eV": 0.94, "spin_orbit_coupling_included": true, "bare_ionisation_energy_eV": 2.53, "bare_electron_affinity_eV": 0.93}, "film": {"formula": "GaS", "space_group": "P6_3/mmc", "lattice_lengths_A": [3.578, 3.578, 15.471], "face": "(0001)", "cells_in_the_ending": 1, "outer_planes_before_relaxing": "S, Ga at 1.1 Å", "on_the_relaxed_bare_face": "each element's outermost atom lies at a depth of 0.0 Å for S and 1.1 Å for Ga", "note": "The lattice lengths are the unstrained crystal's, and the bare levels the strained film's.", "hse06_gap_eV": 2.28, "r2scan_rvv10_gap_without_spin_orbit_coupling_eV": 1.82, "spin_orbit_coupling_included": true, "bare_ionisation_energy_eV": 6.0, "bare_electron_affinity_eV": 3.72}, "fit": "6 cells of GaS(0001) on 5 of Ca₂ZnN₂(001), with [11-20] along [010], in 63.5 Å² and 172 atoms; the film is strained by −0.4% and −4.2% in the plane and +1.5% along its normal", "values": {"valence_offset_eV": -1.59, "conduction_offset_eV": -0.91, "work_of_separation_J_per_m2": 0.45, "shortest_distance_across_A": 3.06, "interface_dipole_eV": 1.88, "alignment": "staggered (type II), with the lower conduction edge in GaS and the higher valence edge in Ca₂ZnN₂"}, "standard_errors": {"valence_offset_eV": 0.2, "conduction_offset_eV": 0.2, "interface_dipole_eV": 0.2}, "definitions": {"valence_offset_eV": "The film's valence edge less the substrate's.", "conduction_offset_eV": "The film's conduction edge less the substrate's.", "work_of_separation_J_per_m2": "The energy to part the interface into two relaxed slabs, with the film still strained.", "shortest_distance_across_A": "The shortest distance between an atom of the substrate and one of the film.", "interface_dipole_eV": "How far joining raises the film's levels against the substrate's, from where a common vacuum level puts them.", "standard_errors": "Rough allowances for tied endings, a field in a slab, charge in r²SCAN's bands or a semimetal's gap on the k-mesh. They aren't statistical, and leave out the method's own error."}, "search": ["the learned potential PET-MAD, with D3's dispersion, relaxed 32 placings, and has a work of separation of 0.64 J/m² for this one", "Ca₂ZnN₂ ends, before relaxing and in one cell of its face, in CaN, Zn at 2.0 Å", "GaS ends, before relaxing and in one cell of its face, in S, Ga at 1.1 Å"], "other_endings": [], "bonding": "shortest distance across 3.06 Å (S–Ca, the film's atom first); contacts within 1.17 times their covalent radii and 0.7 Å of both atoms' shortest: S–Ca 7.9 per nm² at 3.06–3.28 Å", "structure": {"cell_A": [[3.563, 0.0, 0.0], [0.0, 17.816, 0.0], [0.0, 0.0, 60.48]], "symbols": "Ca N Zn N Ca Ca N Zn N Ca Ca N Zn N Ca Ca N Zn N Ca Ca N Zn N Ca Ca N Zn N Ca Ca N Zn N Ca Ca N Zn N Ca Ca N Zn N Ca Ca N Zn N Ca Ca N Zn N Ca Ca N Zn N Ca Ca N Zn N Ca Ca N Zn N Ca Ca N Zn N Ca Ca N Zn N Ca Ca N Zn N Ca Ca N Zn N Ca Ca N Zn N Ca Ca N Zn N Ca S Ga Ga S S Ga Ga S S Ga Ga S S Ga Ga S S Ga Ga S S Ga Ga S S Ga Ga S S Ga Ga S S Ga Ga S S Ga Ga S S Ga Ga S S Ga Ga S S Ga Ga S S Ga Ga S S Ga Ga S S Ga Ga S S Ga Ga S S Ga Ga S", "substrate_atoms": 100, "positions_from_the_learned_potential_A": [[0.0, 0.0, 7.1], [1.78, 1.78, 7.34], [1.78, 1.78, 9.17], [1.78, 1.78, 10.99], [0.0, 17.82, 11.19], [1.78, 1.78, 13.36], [3.56, 3.56, 13.57], [0.0, 0.0, 15.4], [0.0, 0.0, 17.23], [1.78, 1.78, 17.44], [0.0, 0.0, 19.63], [1.78, 1.78, 19.84], [1.78, 1.78, 21.66], [1.78, 1.78, 23.49], [0.0, 0.0, 23.7], [1.78, 1.78, 25.88], [3.56, 3.57, 26.05], [0.02, 17.8, 27.88], [0.03, 17.78, 29.68], [1.8, 1.75, 30.01], [0.0, 3.56, 7.1], [1.78, 5.35, 7.34], [1.78, 5.35, 9.17], [1.78, 5.34, 10.99], [0.0, 3.56, 11.19], [1.78, 5.34, 13.36], [3.56, 7.13, 13.57], [0.0, 3.56, 15.4], [0.0, 3.56, 17.23], [1.78, 5.34, 17.44], [0.0, 3.56, 19.63], [1.78, 5.34, 19.84], [1.78, 5.34, 21.66], [1.78, 5.34, 23.49], [0.0, 3.56, 23.7], [1.79, 5.34, 25.88], [3.56, 7.13, 26.06], [0.03, 3.55, 27.88], [0.06, 3.52, 29.68], [1.84, 5.31, 30.06], [0.0, 7.13, 7.1], [1.78, 8.91, 7.34], [1.78, 8.91, 9.17], [1.78, 8.91, 10.99], [0.0, 7.13, 11.19], [1.78, 8.91, 13.36], [3.56, 10.69, 13.57], [0.0, 7.13, 15.4], [0.0, 7.13, 17.23], [1.78, 8.91, 17.44], [0.0, 7.13, 19.63], [1.78, 8.91, 19.84], [1.78, 8.91, 21.66], [1.78, 8.91, 23.49], [0.0, 7.13, 23.7], [1.78, 8.91, 25.89], [3.55, 10.69, 26.06], [0.01, 7.11, 27.9], [0.03, 7.08, 29.7], [1.82, 8.87, 30.05], [0.0, 10.69, 7.1], [1.78, 12.47, 7.34], [1.78, 12.47, 9.17], [1.78, 12.47, 10.99], [0.0, 10.69, 11.19], [1.78, 12.47, 13.36], [3.56, 14.25, 13.57], [0.0, 10.69, 15.4], [0.0, 10.69, 17.23], [1.78, 12.47, 17.44], [0.0, 10.69, 19.63], [1.78, 12.47, 19.84], [1.78, 12.47, 21.66], [1.78, 12.47, 23.49], [0.0, 10.69, 23.7], [1.79, 12.47, 25.88], [3.56, 14.26, 26.06], [0.04, 10.68, 27.88], [0.11, 10.66, 29.69], [1.83, 12.46, 30.04], [0.0, 14.25, 7.1], [1.78, 16.04, 7.34], [1.78, 16.04, 9.17], [1.78, 16.03, 10.99], [0.0, 14.25, 11.19], [1.78, 16.03, 13.36], [3.56, 17.82, 13.57], [0.0, 14.25, 15.4], [0.0, 14.25, 17.23], [1.78, 16.03, 17.44], [0.0, 14.25, 19.63], [1.78, 16.03, 19.84], [1.78, 16.03, 21.66], [1.78, 16.03, 23.49], [0.0, 14.25, 23.7], [1.78, 16.03, 25.88], [0.01, 0.0, 26.05], [0.02, 14.25, 27.88], [0.03, 14.23, 29.69], [1.83, 16.01, 30.05], [1.29, 13.48, 53.38], [3.07, 14.45, 52.26], [3.07, 14.44, 49.82], [1.29, 13.48, 48.71], [3.04, 14.42, 45.54], [1.26, 13.46, 44.43], [1.23, 13.46, 41.98], [3.01, 14.42, 40.86], [1.24, 13.48, 37.68], [3.02, 14.44, 36.57], [3.02, 14.42, 34.12], [1.24, 13.44, 32.99], [3.07, 10.51, 53.38], [1.29, 11.48, 52.26], [1.29, 11.47, 49.82], [3.07, 10.51, 48.71], [1.26, 11.45, 45.54], [3.04, 10.49, 44.43], [3.02, 10.49, 41.98], [1.23, 11.45, 40.86], [3.02, 10.51, 37.68], [1.24, 11.47, 36.59], [1.22, 11.45, 34.16], [2.99, 10.51, 33.0], [1.29, 7.54, 53.38], [3.07, 8.51, 52.26], [3.07, 8.5, 49.82], [1.29, 7.54, 48.71], [3.04, 8.48, 45.54], [1.26, 7.52, 44.43], [1.23, 7.52, 41.98], [3.01, 8.48, 40.86], [1.24, 7.54, 37.68], [3.03, 8.51, 36.58], [3.03, 8.51, 34.15], [1.26, 7.56, 33.0], [3.07, 4.57, 53.38], [1.29, 5.54, 52.26], [1.29, 5.54, 49.82], [3.07, 4.57, 48.71], [1.26, 5.51, 45.54], [3.04, 4.55, 44.43], [3.02, 4.55, 41.98], [1.23, 5.51, 40.86], [3.02, 4.57, 37.68], [1.24, 5.54, 36.59], [1.24, 5.56, 34.15], [3.01, 4.61, 33.0], [1.29, 1.6, 53.38], [3.07, 2.57, 52.26], [3.07, 2.57, 49.82], [1.29, 1.6, 48.71], [3.04, 2.54, 45.54], [1.26, 1.58, 44.43], [1.23, 1.58, 41.98], [3.01, 2.54, 40.86], [1.24, 1.6, 37.68], [3.02, 2.57, 36.58], [3.02, 2.59, 34.13], [1.24, 1.6, 33.01], [3.07, 16.45, 53.38], [1.29, 17.42, 52.26], [1.29, 17.41, 49.82], [3.07, 16.45, 48.71], [1.26, 17.39, 45.54], [3.04, 16.43, 44.43], [3.02, 16.43, 41.98], [1.23, 17.39, 40.86], [3.02, 16.45, 37.68], [1.24, 17.41, 36.58], [1.24, 17.4, 34.13], [3.01, 16.43, 32.98]], "relaxed_positions_A": [[0.0, 0.0, 7.1], [1.78, 1.78, 7.34], [1.78, 1.78, 9.17], [1.78, 1.78, 10.99], [0.0, 17.82, 11.19], [1.78, 1.78, 13.36], [3.56, 3.56, 13.57], [0.0, 0.0, 15.4], [0.0, 0.0, 17.23], [1.78, 1.78, 17.44], [0.0, 0.0, 19.63], [1.78, 1.78, 19.84], [1.78, 1.78, 21.66], [1.78, 1.78, 23.49], [0.0, 0.0, 23.7], [1.79, 1.78, 25.89], [3.57, 3.56, 26.08], [0.02, 17.81, 27.9], [0.03, 17.8, 29.71], [1.79, 1.77, 30.0], [0.0, 3.56, 7.1], [1.78, 5.35, 7.34], [1.78, 5.35, 9.17], [1.78, 5.34, 10.99], [0.0, 3.56, 11.19], [1.78, 5.34, 13.36], [3.56, 7.13, 13.57], [0.0, 3.56, 15.4], [0.0, 3.56, 17.23], [1.78, 5.34, 17.44], [0.0, 3.56, 19.63], [1.78, 5.34, 19.84], [1.78, 5.34, 21.66], [1.78, 5.34, 23.49], [0.0, 3.56, 23.7], [1.79, 5.34, 25.89], [3.57, 7.12, 26.09], [0.02, 3.56, 27.9], [0.04, 3.55, 29.71], [1.82, 5.33, 30.05], [0.0, 7.13, 7.1], [1.78, 8.91, 7.34], [1.78, 8.91, 9.17], [1.78, 8.91, 10.99], [0.0, 7.13, 11.19], [1.78, 8.91, 13.36], [3.56, 10.69, 13.57], [0.0, 7.13, 15.4], [0.0, 7.13, 17.23], [1.78, 8.91, 17.44], [0.0, 7.13, 19.63], [1.78, 8.91, 19.84], [1.78, 8.91, 21.66], [1.78, 8.91, 23.49], [0.0, 7.13, 23.7], [1.79, 8.91, 25.89], [3.57, 10.69, 26.08], [0.01, 7.11, 27.91], [0.01, 7.11, 29.73], [1.81, 8.89, 30.04], [0.0, 10.69, 7.1], [1.78, 12.47, 7.34], [1.78, 12.47, 9.17], [1.78, 12.47, 10.99], [0.0, 10.69, 11.19], [1.78, 12.47, 13.36], [3.56, 14.25, 13.57], [0.0, 10.69, 15.4], [0.0, 10.69, 17.23], [1.78, 12.47, 17.44], [0.0, 10.69, 19.63], [1.78, 12.47, 19.84], [1.78, 12.47, 21.66], [1.78, 12.47, 23.49], [0.0, 10.69, 23.7], [1.79, 12.47, 25.89], [3.57, 14.25, 26.08], [0.03, 10.68, 27.91], [0.05, 10.68, 29.72], [1.8, 12.47, 30.03], [0.0, 14.25, 7.1], [1.78, 16.04, 7.34], [1.78, 16.04, 9.17], [1.78, 16.03, 10.99], [0.0, 14.25, 11.19], [1.78, 16.03, 13.36], [3.56, 17.82, 13.57], [0.0, 14.25, 15.4], [0.0, 14.25, 17.23], [1.78, 16.03, 17.44], [0.0, 14.25, 19.63], [1.78, 16.03, 19.84], [1.78, 16.03, 21.66], [1.78, 16.03, 23.49], [0.0, 14.25, 23.7], [1.79, 16.03, 25.89], [0.0, -0.0, 26.08], [0.01, 14.25, 27.91], [0.02, 14.25, 29.72], [1.82, 16.03, 30.04], [1.27, 13.48, 53.37], [3.05, 14.45, 52.25], [3.05, 14.45, 49.81], [1.27, 13.48, 48.7], [3.03, 14.42, 45.53], [1.24, 13.46, 44.42], [1.22, 13.46, 41.97], [3.0, 14.42, 40.85], [1.22, 13.48, 37.67], [3.01, 14.44, 36.56], [3.01, 14.43, 34.13], [1.24, 13.46, 33.0], [3.05, 10.52, 53.37], [1.27, 11.48, 52.25], [1.27, 11.48, 49.81], [3.05, 10.51, 48.7], [1.24, 11.45, 45.53], [3.02, 10.49, 44.42], [3.0, 10.49, 41.97], [1.22, 11.45, 40.85], [3.01, 10.51, 37.67], [1.22, 11.47, 36.57], [1.21, 11.45, 34.15], [2.99, 10.51, 33.01], [1.27, 7.55, 53.37], [3.05, 8.51, 52.25], [3.05, 8.51, 49.81], [1.27, 7.54, 48.7], [3.03, 8.48, 45.53], [1.24, 7.52, 44.42], [1.22, 7.52, 41.97], [3.0, 8.48, 40.85], [1.22, 7.54, 37.67], [3.01, 8.5, 36.57], [3.01, 8.5, 34.15], [1.24, 7.56, 32.99], [3.05, 4.58, 53.37], [1.27, 5.54, 52.25], [1.27, 5.54, 49.81], [3.05, 4.57, 48.7], [1.24, 5.51, 45.53], [3.02, 4.55, 44.42], [3.0, 4.55, 41.97], [1.22, 5.51, 40.85], [3.01, 4.58, 37.67], [1.22, 5.53, 36.57], [1.22, 5.55, 34.14], [3.0, 4.6, 32.99], [1.27, 1.61, 53.37], [3.05, 2.57, 52.25], [3.05, 2.57, 49.81], [1.27, 1.6, 48.7], [3.03, 2.54, 45.53], [1.24, 1.58, 44.42], [1.22, 1.58, 41.97], [3.0, 2.55, 40.85], [1.22, 1.61, 37.67], [3.01, 2.56, 36.56], [3.0, 2.59, 34.13], [1.23, 1.61, 33.0], [3.05, 16.45, 53.37], [1.27, 17.42, 52.25], [1.27, 17.42, 49.81], [3.05, 16.45, 48.7], [1.24, 17.39, 45.53], [3.02, 16.43, 44.42], [3.0, 16.43, 41.97], [1.22, 17.39, 40.85], [3.01, 16.45, 37.67], [1.22, 17.41, 36.56], [1.22, 17.41, 34.13], [3.0, 16.43, 32.99]], "largest_force_eV_per_A": 0.01}, "notes_on_the_results": {"warnings": ["In r²SCAN's narrower gaps the two crystals' bands overlap, so charge that passes between them may make the offsets too small."]}, "run_times": ["structure search with the learned potential PET-MAD and D3 (172 atoms): 162 s on 16 vCPUs (AMD EPYC).", "r²SCAN+rVV10 potentials and edges of a bulk crystal in our DFT code, 2 runs (5 to 8 atoms): 5 to 7 s each on 16 vCPUs (AMD EPYC, Intel Xeon).", "HSE06 band edges of a bulk crystal in our DFT code, 2 runs (5 to 8 atoms): 5 to 6 s each on 16 vCPUs (AMD EPYC).", "r²SCAN+rVV10 relaxation of a slab in our DFT code, 3 runs (72 to 172 atoms): 125 to 4,539 s each on 16 vCPUs (Intel Xeon).", "r²SCAN+rVV10 single point of a slab in our DFT code, 3 runs (72 to 172 atoms): 50 to 405 s each on 16 vCPUs (Intel Xeon)."]}